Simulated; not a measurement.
{"property": "the segregation of a surface solute to a step, and its effect on the step's energy", "crystal": "fcc Ni", "terrace": "(111)", "step": "the A step (close-packed, with a square microfacet)", "guest": "Ag", "series": ["Solutes at the A step (close-packed, with a square microfacet) on Ni(111), by the guest", "Ag as a solute at steps, by the surface and its step"], "method": "Plane-wave PAW DFT in VASP 6.6.1, in r²SCAN+rVV10, PBEsol and RPBE, with the datasets Ni and Ag (made for PBE), a cutoff of 400 eV and 0.3 eV of first-order Methfessel–Paxton smearing, from which the energies are extrapolated to none. In rVV10, b is 11.95. PBEsol relaxed the atoms, keeping their symmetry, until no force passed 0.019 eV/Å, with rough real-space projectors and 8 k-points in the whole zone. Each method's energy is a single point on that structure, stretched to the method's own bulk lattice, on 21 k-points in PBEsol and as dense a mesh in the others. The host began ferromagnetic, with collinear spins. The guest began with no moment. The guest's moment is that within its PAW sphere, and is positive along the magnetisation. There is no spin–orbit, zero-point or thermal term. No reconstruction was tried, though some real faces and edges have one. The slab is a (557) vicinal face of 84 atoms, about 5 layers thick with its lowest 42 atoms held, whose terraces are 12.0 Å wide. It has one guest in each 7.3 Å along the steps. All sites share that cell and k-mesh, and the single points have a dipole correction.", "definitions": "The guest took the place of one Ni atom in the top layer: in the terrace's middle, in the step's edge, or in its foot, which is the lower terrace's first bare row. It was also added against the step, where the next row would begin, and in each sort of hollow in the terrace's middle. Those slabs have one more Ni atom, which is counted at the bulk metal's energy, as if it came from a kink. Deeper sites, kinks and pairs of guests weren't tried, and any of them may lie lower. The binding is the lowest energy in the terrace's middle less the lowest at the step, so a positive one means that the guest gathers at steps. The ratio of occupancies is the Boltzmann factor of that alone, for dilute guests in equilibrium. The change in the step's energy is for moving one guest from the terraces to each 7.3 Å of step. Distances are PBEsol's, with the edge and the terrace's plane taken at the unrelaxed sites, and neighbours' coordinates are along the step, across it towards the lower terrace, and up from the terrace. A change in the work function is from the clean slab's, is converged only to about 0.04 eV, and is left out where a run's density hadn't settled enough for that.", "known_errors": "This method missed our check against 30 observations of whether a guest gathers at steps, which asked it to beat always guessing steps. The sign of r²SCAN+rVV10's binding was right in 27 of the 29 that it was run on, and PBEsol's and RPBE's in 28 of 30, exactly as many as by that guess. Every wrong sign was that of a binding within about 0.06 eV of zero, and r²SCAN+rVV10's for Fe in Pt compared unlike magnetic states. The test is weak: only two of the observed guests stay on terraces, several were seen as rows and not as single atoms, and it doesn't test the binding's size. Those counts are for our usual k-mesh. On a denser one, r²SCAN+rVV10's binding of S on Cu(100) goes from just under zero to 0.02 eV, which makes that sign wrong too. The cell's size is the largest numerical error that we found. In PBEsol tests of guests on Cu, Mo and Ru, terraces about 1.5 times as wide moved the binding by 0.01 to 0.12 eV, which is 5 to 40% of those over 0.1 eV. From five to seven layers, that of Cu in Mo ranged from 0.30 to 0.35 eV. From five to eight, that of In in Cu fell from 0.13 to 0.09 eV, though on a denser k-mesh only from 0.11 to 0.10. Denser meshes moved four guests' bindings by at most 0.02 eV (17%), but that of S on a thinner slab of Cu(100) from 0.03 to 0.06 eV. For 40 guests on Cu and Ag that we chose for their sensitivity to the mesh, one 1.4 times as dense each way as our usual one moved the bindings by a median of 0.03 eV and by at most 0.05 eV, and those over 0.1 eV by 4 to 30%. On Al, a mesh 1.7 times as dense each way as our usual one moved them by up to 0.05 eV, which took that of Ag from 0.25 to 0.20 eV (20%). Relaxing in each method moved those of In and O on Cu, which have no spin, by under 0.01 eV (5%). In r²SCAN+rVV10 it lowered that of Mo in Cu, whose moment differs between methods, by 0.03 eV (19%). Randomly moved starts found no lower site in four cases.", "binding_to_the_step_eV": {"r²SCAN+rVV10": 0.43, "PBEsol": 0.36, "RPBE": 0.43}, "agreement": "The methods agree on its sign, and their range is 18% of their mean.", "energies_relative_to_that_in_the_terrace_eV": {"in the edge": {"r²SCAN+rVV10": -0.43, "PBEsol": -0.36, "RPBE": -0.37}, "in the foot": {"r²SCAN+rVV10": 0.19, "PBEsol": 0.25, "RPBE": 0.25}, "added against the step": {"r²SCAN+rVV10": -0.43, "PBEsol": -0.34, "RPBE": -0.43}, "added on the terrace": {"r²SCAN+rVV10": 0.17, "PBEsol": 0.29, "RPBE": 0.0}}, "lowest_at_the_step": {"r²SCAN+rVV10": "added against the step, or in the edge, within 0.05 eV", "PBEsol": "in the edge, or added against the step, within 0.05 eV", "RPBE": "added against the step"}, "check_of_the_k_mesh": "On the relaxations' mesh, which is about 1.5 times as coarse each way, PBEsol's binding changes by +1 meV (0%), and its energies relative to the terrace by up to 6 meV. The values' own mesh usually errs by much less.", "log10_of_the_ratio_of_the_best_step_site's_occupancy_to_the_best_terrace_site's": {"25 °C": {"r²SCAN+rVV10": 7.3, "PBEsol": 6.1, "RPBE": 7.3}, "200 °C": {"r²SCAN+rVV10": 4.6, "PBEsol": 3.9, "RPBE": 4.6}, "400 °C": {"r²SCAN+rVV10": 3.3, "PBEsol": 2.7, "RPBE": 3.2}}, "change_in_the_step's_energy_at_this_coverage_meV_per_ang": {"r²SCAN+rVV10": -59, "PBEsol": -49, "RPBE": -57}, "clean_step_energy_from_thicker_slabs_meV_per_ang": {"r²SCAN+rVV10": 192, "PBEsol": 181, "RPBE": 143}, "sites": [{"site": 1, "place": "in the terrace", "nearest_atoms": "6 Ni of the terrace at 2.54 to 2.55 Å and 3 Ni beneath the surface at 2.78 Å", "above_the_terrace's_plane_ang": 0.43, "energy_relative_to_that_in_the_terrace_eV": {"r²SCAN+rVV10": 0.0, "PBEsol": 0.0, "RPBE": 0.0}, "moment_muB": {"r²SCAN+rVV10": 0.0, "PBEsol": 0.0, "RPBE": 0.0}, "neighbours_from_the_guest_ang": ["Ni 2.50 0.01 -0.46", "Ni -2.50 0.01 -0.46", "Ni -1.25 -2.18 -0.45", "Ni 1.25 -2.18 -0.45", "Ni -1.26 2.17 -0.46", "Ni 1.26 2.17 -0.46", "Ni -1.21 -0.71 -2.40", "Ni 1.21 -0.71 -2.40", "Ni 0.00 1.40 -2.40"]}, {"site": 2, "place": "in the edge", "nearest_atoms": "2 Ni of the edge at 2.55 Å, 1 Ni of the foot at 2.59 Å, 2 Ni of the terrace at 2.64 Å and 2 Ni beneath the surface at 2.67 Å", "beyond_the_edge_ang": 0.15, "above_the_edge_ang": 0.22, "energy_relative_to_that_in_the_terrace_eV": {"r²SCAN+rVV10": -0.43, "PBEsol": -0.36, "RPBE": -0.37}, "change_in_the_work_function_eV": {"PBEsol": -0.06}, "moment_muB": {"r²SCAN+rVV10": 0.0, "PBEsol": 0.0, "RPBE": 0.0}, "neighbours_from_the_guest_ang": ["Ni 2.51 -0.27 -0.32", "Ni -2.51 -0.27 -0.32", "Ni 0.00 1.32 -2.23", "Ni 1.23 -2.32 -0.26", "Ni -1.23 -2.32 -0.26", "Ni 1.21 -0.83 -2.23", "Ni -1.21 -0.83 -2.23"]}, {"site": 3, "place": "in the foot", "nearest_atoms": "1 Ni of the edge at 2.46 Å, 2 Ni of the terrace at 2.50 Å, 2 Ni of the foot at 2.53 Å and 5 Ni beneath the surface at 2.60 to 2.81 Å", "beyond_the_edge_ang": 1.53, "above_the_edge_ang": -1.59, "energy_relative_to_that_in_the_terrace_eV": {"r²SCAN+rVV10": 0.19, "PBEsol": 0.25, "RPBE": 0.25}, "change_in_the_work_function_eV": {"PBEsol": 0.0}, "moment_muB": {"r²SCAN+rVV10": 0.0, "PBEsol": 0.0, "RPBE": 0.0}, "neighbours_from_the_guest_ang": ["Ni 0.00 -1.82 1.66", "Ni 1.27 2.10 -0.44", "Ni -1.27 2.10 -0.44", "Ni 2.50 -0.08 -0.38", "Ni -2.50 -0.08 -0.38", "Ni 1.23 -2.25 -0.42", "Ni -1.23 -2.25 -0.42", "Ni 0.00 1.30 -2.39", "Ni 1.22 -0.82 -2.39", "Ni -1.22 -0.82 -2.39", "Ni 2.43 -1.63 1.49", "Ni -2.43 -1.63 1.49"]}, {"site": 4, "place": "added against the step", "nearest_atoms": "1 Ni of the terrace at 2.58 Å, 2 Ni of the foot at 2.59 Å and 2 Ni of the edge at 2.62 Å", "beyond_the_edge_ang": 2.2, "above_the_edge_ang": 0.17, "energy_relative_to_that_in_the_terrace_eV": {"r²SCAN+rVV10": -0.43, "PBEsol": -0.34, "RPBE": -0.43}, "change_in_the_work_function_eV": {"PBEsol": -0.2}, "moment_muB": {"r²SCAN+rVV10": 0.0, "PBEsol": 0.0, "RPBE": 0.0}, "neighbours_from_the_guest_ang": ["Ni 0.00 1.37 -2.19", "Ni 1.25 -0.77 -2.14", "Ni -1.25 -0.77 -2.14", "Ni 1.23 -2.30 -0.23", "Ni -1.23 -2.30 -0.23"]}, {"site": 5, "place": "added on the terrace, in an fcc hollow", "nearest_atoms": "3 Ni of the terrace at 2.53 Å", "above_the_terrace's_plane_ang": 2.04, "energy_relative_to_that_in_the_terrace_eV": {"r²SCAN+rVV10": 0.17, "PBEsol": 0.29, "RPBE": 0.0}, "moment_muB": {"r²SCAN+rVV10": 0.0, "PBEsol": 0.0, "RPBE": 0.0}, "neighbours_from_the_guest_ang": ["Ni -1.25 -0.72 -2.08", "Ni 1.25 -0.72 -2.08", "Ni 0.00 1.43 -2.08"]}, {"site": 6, "place": "added on the terrace, in an hcp hollow", "nearest_atoms": "3 Ni of the terrace at 2.53 Å", "above_the_terrace's_plane_ang": 2.05, "energy_above_this_place's_lowest_in_the_relaxations_eV": {"PBEsol": 0.01}, "moment_muB": {"PBEsol": 0.0}}], "clean_slab_in_PBEsol": {"work_function_eV": 5.05, "atom_of_the_terrace": {"neighbours_within_2.9_ang": 9, "filled_d_states'_centre_relative_to_the_Fermi_level_eV": -1.8}, "atom_of_the_foot": {"neighbours_within_2.9_ang": 10, "filled_d_states'_centre_relative_to_the_Fermi_level_eV": -1.86}, "atom_of_the_edge": {"neighbours_within_2.9_ang": 7, "filled_d_states'_centre_relative_to_the_Fermi_level_eV": -1.66}}, "bulk_lattices_ang": {"r²SCAN+rVV10": {"a": 3.47}, "PBEsol": {"a": 3.462}, "RPBE": {"a": 3.554}}, "bulk_moments_muB": {"r²SCAN+rVV10": 0.73, "PBEsol": 0.63, "RPBE": 0.66}, "run_times": ["r²SCAN+rVV10 fit of a bulk lattice, in VASP (1 atoms): 470 s on 16 vCPUs (AMD EPYC).", "PBEsol fit of a bulk lattice, in VASP (1 atoms): 123 s on 16 vCPUs (AMD EPYC).", "RPBE fit of a bulk lattice, in VASP (1 atoms): 62 s on 16 vCPUs (Intel Xeon).", "PBEsol relaxation of a slab, in VASP (28 atoms): 1,641 s on 16 vCPUs (AMD EPYC).", "PBEsol relaxation of a slab, in VASP, 6 runs (84 to 85 atoms): 1,505 to 3,697 s each on 32 vCPUs (AMD EPYC).", "PBEsol single point of a slab, in VASP, 6 runs (84 to 85 atoms): 2,249 to 6,910 s each on 32 vCPUs (AMD EPYC, Intel Xeon).", "r²SCAN+rVV10 single point of a slab, in VASP, 5 runs (84 to 85 atoms): 4,600 to 7,947 s each on 32 vCPUs (AMD EPYC, Intel Xeon).", "RPBE single point of a slab, in VASP, 5 runs (84 to 85 atoms): 3,224 to 5,338 s each on 32 vCPUs (AMD EPYC)."]}